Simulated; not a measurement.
{"formula": "Cs3NbOS3", "space_group": "R3m", "property": "band gap", "method": {"name": "HSE06, without phonons or spin–orbit coupling, but for the values that name the coupling", "program": "dft", "known_error": "In our tests on 25 oxides of early transition metals to which it gave 2 to 4 eV, HSE06 missed the measured gap, mostly an edge of absorption, by 0.4 eV on average, and was usually too wide."}, "notes": ["Coordinates of k are in the reciprocal axes of the conventional cell."], "structure": {"cell": {"a": 11.273, "c": 7.121}, "sites": [["Cs", "9b", 0.1381, 0.8619, 0], ["Nb", "3a", 0, 0, 0.5943], ["O", "3a", 0, 0, 0.8443], ["S", "9b", 0.1134, 0.8866, 0.4992]], "relaxed_in": "r²SCAN+rVV10", "starting_structure": "a guess, made by putting other elements into another crystal's structure, and relaxing or resizing it with learned potentials"}, "values": {"band_gap_eV": 3.74, "gap_type": "direct", "valence_top_at": "zone-boundary point k = (0, 1, 0.5)", "conduction_bottom_at": "zone-boundary point k = (0, 1, 0.5)", "least_direct_gap_eV": 3.74, "band_gap_with_spin_orbit_eV": 3.73}, "ground_state": {"method": "r²SCAN+rVV10", "program": "dft", "energy_above_hull_meV_per_atom": 0, "band_gap_eV": 3.12, "magnetic_order": "none"}, "notes_on_the_results": {"notes": ["The gap with spin–orbit coupling is HSE06's, less the 0.01 eV that the coupling takes from the gap in r²SCAN on this structure."]}, "run_times": {"this_property": ["HSE06 single point with band energies (8 atoms, 3×3×3 k-mesh, bands at 3 k-points): 10 s on 16 vCPUs (AMD EPYC).", "r²SCAN single point, 2 runs (8 atoms): 8 s (32 k-points) and 14 s (175 k-points) on 4 vCPUs (AMD EPYC).", "r²SCAN single point with band energies, 2 runs (8 atoms, 32 k-points): 9 s (bands at 3 k-points) and 14 s (bands at 33 k-points) on 4 vCPUs (AMD EPYC).", "r²SCAN+SOC single point with band energies (8 atoms, 32 k-points, with a search for the band edges over many further k-points): 18 s on 16 vCPUs (AMD EPYC).", "Together these used 10 vCPU-minutes.", "Of these, the runs added for a study of the band edges with spin–orbit coupling (methods run: r²SCAN, r²SCAN+SOC) used 7.8 vCPU-minutes.", "A calculation may also rest on runs that weren't added for it."]}}